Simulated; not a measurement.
{"formula": "Ba3Pt7Al2", "space_group": "R-3m", "property": "Bader charges", "method": {"name": "r²SCAN, with Bader's analysis of the density", "program": "our DFT code", "known_error": "In our tests on over 100 crystals, our DFT code's and VASP's mean charges of an element differed by 0.01 e in the median, and by about 0.3 e at most, in perchlorates, where our DFT code's match a calculation with all the electrons."}, "notes": ["Sites are numbered by element in the order of the structure's list, and are given only where an element's atoms differ by 0.05 e or more.", "A Bader charge is not an oxidation state: in a salt it's usually smaller, and in an alloy it also counts how the atoms share the space.", "Our own script averages the atoms' charges, and gives any maximum of the density on a bond between two like atoms of a non-metal or metalloid to those atoms.", "Electrons between the atoms, as in an electride, count as an atom's unless the density has a maximum there.", "The values leave out spin–orbit coupling."], "structure": {"cell": {"a": 5.75, "c": 25.625}, "sites": [["Ba", "3a", 0, 0, 0], ["Ba", "6c", 0, 0, 0.1415], ["Pt", "3b", 0, 0, 0.5], ["Pt", "18h", 0.1635, 0.8365, 0.4075], ["Al", "6c", 0, 0, 0.3313]], "relaxed_in": "r²SCAN", "starting_structure": "a guess, made by putting other elements into another crystal's structure, and relaxing or resizing it with learned potentials"}, "values": {"mean_charges_e": {"Ba": 1.26, "Pt": -1.13, "Al": 2.07}, "charges_of_unlike_sites_e": {"Pt1": -0.73, "Pt2": -1.2}, "mean_basin_volumes_Å3": {"Ba": 22.7, "Pt": 23.6, "Al": 5.6}}, "ground_state": {"method": "r²SCAN", "program": "our DFT code", "energy_above_hull_meV_per_atom": 1, "magnetic_order": "none"}, "run_times": {"this_property": ["Our DFT code, r²SCAN single point with Bader charges (12 atoms, 392 k-points): 33 s on 4 vCPUs (AMD EPYC)."]}}